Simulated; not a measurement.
{"formula": "TiNi2Pt", "space_group": "Cmcm", "property": "orbital make-up of the electronic states", "method": {"name": "r²SCAN, with Löwdin's projections of the states", "program": "our DFT code", "known_error": "In our tests on 61 crystals, our DFT code and VASP agreed within 0.05 eV on a centre and 1 point on a share nine times in ten, but another choice of orbitals often changes a share by 10 to 60% of itself, and typically moves a centre by 0.1 eV, or by 0.3 for an early metal's d and 0.7 for a metal's p."}, "notes": ["Our DFT code projects the states on free atoms' orbitals, made orthogonal by Löwdin's method, and our own script averages over energy, so counts and shares are approximate.", "A shell's centre is the mean energy of the middle 80% of its filled states, over all its element's atoms, and its marks are the means around their 10% and 90% points. Its count includes its share of the bonds, so a formally empty shell has one too.", "Energies are from the Fermi level, and states are counted down to −12 eV, or −17 for Ti 3d. A shell may have gaps between its marks, so its centre is a mean and needn't be a level. Weight in a distant band can pull a mark far out, and the centre too.", "Densities of states are of both spins, and are converged to about 5%, except beside narrow peaks and in dips. Those at the Fermi level are averaged over about 0.1 eV, so beside a steep edge they take in its tail.", "The rest of the states lies in shells that aren't named, such as most elements' outer s, or in no orbital, as between the atoms. Most metals' empty p shells aren't projected on, so their neighbours' counts and shares take in part of that weight.", "These states are calculated without spin–orbit coupling, which would split Pt 5d."], "values": {"filled_shells": {"Ti 3d": {"electrons_per_atom": 2.9, "centre_eV": -2.84, "lower_mark_eV": -5.5, "upper_mark_eV": -0.8}, "Ni 3d": {"electrons_per_atom": 8.8, "centre_eV": -2.03, "lower_mark_eV": -4.1, "upper_mark_eV": -0.8}, "Pt 5d": {"electrons_per_atom": 9.0, "centre_eV": -4.31, "lower_mark_eV": -5.8, "upper_mark_eV": -1.6}}, "states_at_the_fermi_level_per_eV_per_atom": 0.23, "mean_states_per_eV_per_atom_in_ranges_from_the_fermi_level": {"−1.5 to 0 eV": 1.26, "−0.3 to 0 eV": 0.17, "0 to 0.3 eV": 0.42, "0 to 1.5 eV": 0.86}, "shares_at_the_fermi_level_percent": {"Ni 3d": 51, "Ti 3d": 16, "Pt 5d": 10, "the rest": 22}, "states_at_the_fermi_level_per_eV_per_atom_of_its_element": {"Ti 3d": 0.15, "Ni 3d": 0.24, "Pt 5d": 0.094}}, "structure": {"cell": {"a": 5.278, "b": 9.038, "c": 4.248}, "sites": [["Ti", "4c", 0, 0.1609, 0.25], ["Ni", "8g", 0.2492, 0.9213, 0.25], ["Pt", "4c", 0, 0.6639, 0.25]], "relaxed_in": "r²SCAN", "starting_structure": "a guess, made by putting other elements into another crystal's structure, and relaxing or resizing it with learned potentials"}, "ground_state": {"method": "r²SCAN", "program": "our DFT code", "energy_above_hull_meV_per_atom": 0, "magnetic_order": "none"}, "notes_on_the_results": {"notes": ["Within 1.5 eV of the Fermi level the density of states, per eV and atom and averaged over about 0.1 eV, is highest (2.39) at −1.35 eV. It stays above half of that from −2.68 to −0.93 eV, which reaches beyond those 1.5 eV. Within 1.5 eV of the Fermi level it is lowest (0.12) at −0.10 eV."]}, "run_times": {"this_property": ["Our DFT code, r²SCAN single point with density of states (8 atoms, 576 k-points, 3,600-point k-mesh for the density of states): 25 s on 16 vCPUs (AMD EPYC)."]}}